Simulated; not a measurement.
{"property": "how strain changes a point defect's energies", "host": "zinc-blende ZnSe", "formula": "ZnSe", "defect": "Mn on a site of Zn", "symbol": "Mn_Zn", "method": "Plane-wave PAW DFT, in a supercell of 256 sites with one k-point away from Γ, Gaussian smearing of 0.01 eV and no symmetry, at 0 K and without vibrations, dispersion or spin–orbit coupling. Each charge starts from its own lowest site, structure and spin, which a search of many sites, rebonded shapes and random moves had found in r²SCAN and HSE06, without strain. HSE06 relaxed the atoms to 0.005 eV/Å without strain, and to 0.01 at each strain of the series. DD-r²SCAN and r²SCAN each moved the atoms again, without strain. Each method has its own lattice and elastic constants, and its cutoff's middle is 390 eV in HSE06, 570 eV in DD-r²SCAN and 570 eV in r²SCAN. DD-r²SCAN is a dielectric-dependent global hybrid on r²SCAN, whose 15.6% of exact exchange is the inverse of r²SCAN's optical permittivity. G₀W₀ gives only the slope of the host's gap, on r²SCAN's orbitals and lattice and among 6×6×6 k-points. Each relaxed cell was searched for lower electronic states, with an open shell's net spin held. A strained one starts from the unstrained structure and magnetic order, so another form may come lower under strain. Dipoles come from the stress less the perfect supercell's, averaged over the defect's own symmetry.", "known_error": "Against measurements, and as a share of their mean size, HSE06 missed the volumes of 12 dopants in Si, Ge, GaAs and diamond by 20% on average, the pressure shifts of 16 levels in Si, Ge, GaAs and InP by 19%, and the traceless dipoles of 6 defects in Si and diamond by 26%, with every clear sign right. Most of those levels' shifts are largely the band's own. No other host was checked, and so no oxide or nitride.", "definitions": "Strain and stress are positive in tension. The conventional cell's a lies along x and its b in the plane of x and y, and tensors are listed as xx, yy, zz, yz, xz and xy. The elastic dipole is minus the formation energy's slope in the strain, with the atoms' chemical potentials fixed. The relaxation volume is that energy's slope in the pressure, where 1 Å³ is 6.24 meV/GPa. It's the crystal's change of volume at a fixed number of sites. An atom's listed neighbours are only its nearest, and may leave out bonds that are over about a tenth longer. Under biaxial strain the crystal is a film on the named plane with a free face, and under uniaxial stress a bar along the named direction with free sides, both by linear elasticity.", "notes": [], "host_crystal": {"space_group": "F-43m", "a_b_c_Å": {"HSE06": [5.701, 5.701, 5.701], "DD-r²SCAN": [5.664, 5.664, 5.664], "r²SCAN": [5.667, 5.667, 5.667]}, "volume_per_atom_Å3": {"HSE06": 23.16, "DD-r²SCAN": 22.71, "r²SCAN": 22.74}, "bulk_modulus_GPa": {"HSE06": 62, "DD-r²SCAN": 67, "r²SCAN": 65}, "elastic_constants_in_HSE06_GPa": {"C11": 87, "C12": 50, "C44": 40}, "band_gap_eV": {"HSE06": 2.34, "DD-r²SCAN": 2.82, "r²SCAN": 1.88}, "gap_under_pressure_meV_per_GPa": {"HSE06": 72.1, "DD-r²SCAN": 69.9, "r²SCAN": 65.7, "G₀W₀": 77.5}}, "states": [{"charge": 0, "net_spin_μB": 5, "structure_in_HSE06": {"point_group_within_0.04_Å": "-43m", "in_words": "One Mn has 4 Se at 2.54 Å, and lies on a site of Zn, which in the perfect crystal has 4 neighbours at a mean 2.47 Å. The largest moments, in μB, are 4.60 on Mn.", "nearest_atoms_Å": ["Mn 0.00 0.00 0.00", "Se 1.47 -1.47 -1.47", "Se -1.47 1.47 -1.47", "Se -1.47 -1.47 1.47", "Se 1.47 1.47 1.47"]}, "Bader_charges_and_volumes_in_HSE06": "Mn +1.16 e and 15.3 Å³; the perfect host's Se -0.86 e and 31.6 Å³; the perfect host's Zn +0.86 e and 14.7 Å³", "elastic_dipole_eV": {"HSE06": [2.1, 2.1, 2.1, 0.0, 0.0, 0.0], "DD-r²SCAN": [2.4, 2.4, 2.4, 0.0, 0.0, 0.0], "r²SCAN": [2.0, 2.0, 2.0, 0.0, 0.0, 0.0]}, "relaxation_volume_Å3": {"HSE06": 5.5, "DD-r²SCAN": 5.8, "r²SCAN": 4.9}, "slopes_of_the_formation_energy": {"meV_per_%_of_biaxial_strain": {"(0 0 1)": {"HSE06": -18, "DD-r²SCAN": -20, "r²SCAN": -17}}, "meV_per_%_of_strain_under_uniaxial_stress": {"[1 1 0]": {"HSE06": -9, "DD-r²SCAN": -10, "r²SCAN": -8}}}}], "agreement_of_the_methods": "Each of the defect's volumes and slopes has 3 methods. Of the 3 that aren't close to zero, they agree on every sign, and their range is a median 17% of the largest size.", "series_in_HSE06": {"hydrostatic_pressure": {"volume_change_%": [-1.5, 0.0, 1.5], "pressure_GPa": [0.97, 0.0, -0.9], "band_gap_eV": [2.405, 2.338, 2.271], "charge_0": {"change_in_formation_energy_meV": [32, 0, -32], "mean_distance_from_Mn_to_its_4_nearest_Se_Å": [2.526, 2.539, 2.552]}}, "biaxial_strain_on_(0 0 1)": {"strain_%": [-2.0, -1.0, 0.0, 1.0, 2.0], "stress_GPa": [-1.68, -0.82, 0.0, 0.77, 1.49], "volume_change_per_unit_strain": 0.85, "band_gap_eV": [2.349, 2.346, 2.338, 2.247, 2.16], "charge_0": {"change_in_formation_energy_meV": [33, 17, 0, -19, -39], "mean_distance_from_Mn_to_its_4_nearest_Se_Å": [2.525, 2.532, 2.539, 2.546, 2.554]}}, "uniaxial_stress_along_[1 1 0]": {"strain_%": [-1.0, 0.0, 1.0], "stress_GPa": [-0.81, 0.0, 0.78], "volume_change_per_unit_strain": 0.43, "band_gap_eV": [2.31, 2.338, 2.292], "charge_0": {"change_in_formation_energy_meV": [9, 0, -10], "mean_distance_from_Mn_to_its_4_nearest_Se_Å": [2.535, 2.539, 2.543]}}}, "run_times": ["HSE06 relaxation and search for lower states of the perfect supercell, in the DFT code (256 atoms): 89 s on one H100.", "HSE06 relaxation and search for lower states, in the DFT code (256 atoms): 100 s on one H100.", "HSE06 relaxations and searches for lower states under strain of the perfect supercell, in the DFT code, 3 runs (256 atoms): 170 to 328 s each on one H100.", "HSE06 relaxations and searches for lower states under strain, in the DFT code (256 atoms): 651 s on one H100.", "DD-r²SCAN relaxation and search for lower states of the perfect supercell, in the DFT code (256 atoms): 177 s on one H200.", "DD-r²SCAN relaxation and search for lower states, in the DFT code (256 atoms): 192 s on one H100.", "r²SCAN relaxation and search for lower states of the perfect supercell, in the DFT code (256 atoms): 510 s on 32 vCPUs (Intel Xeon).", "r²SCAN relaxation and search for lower states, in the DFT code (256 atoms): 899 s on 32 vCPUs (Intel Xeon 6975P-C)."]}